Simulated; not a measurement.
{"subject": "Segregation of Zn to the Σ13 (510)[001] symmetric tilt boundary of Cu (fcc)", "series": ["Guests at the Σ13 (510)[001] symmetric tilt boundary of Cu (fcc), in which the guest changes", "Zn at the grain boundaries of Cu (fcc), in which the boundary changes", "Zn at the Σ13 (510)[001] symmetric tilt boundary of fcc metals, in which the host changes"], "method": "Plane-wave PAW r²SCAN, at a cutoff of 450 eV, with no spin–orbit coupling, zero-point energy or entropy. The periodic cell has 204 sites and one guest for every 0.98 nm² of the boundary, 9.1 Å from its images. Its size is fixed, and its second boundary, whose atoms are held, is 12.1 Å away. The learned potential PET-MAD proposed forms at the boundary from 27 starts. r²SCAN relaxed 8 of those forms, mostly the likeliest to be lowest. The perfect crystal, in a cell of 108 sites, was searched likewise. The starts had the guest both on sites and in holes, and an atom that it replaces goes to the perfect crystal. A guest beside a vacancy wasn't tried, and a large one may lie lower there. Relaxations ran to 0.015 eV/Å, looser than the program's default, on 4 k-points with a Gaussian smearing of 0.25 eV. Each energy is a single point on 25 k-points, at a smearing of 0.15 eV, with a search for lower electronic states, extrapolated to no smearing. In those the program solves a few k-points and interpolates to the rest, which isn't its default, and the search's trials take a coarser mesh. The other cells' meshes are about as dense. The other methods are such single points on r²SCAN's lowest structures, scaled to their own volume of Cu: PBEsol (360 eV, lengths × 0.9964) and RPBE (360 eV, lengths × 1.0269). Neighbours are an element's atoms up to 1.25 times as far as its nearest. A segregation energy is a form's energy less that of the guest's lowest form in the perfect crystal, so a negative one means that the boundary binds it. Whether the guest would dissolve or precipitate isn't tested.", "known_errors": "In our tests on 14 cases in metals, twice the area moved the lowest segregation energy by 0.04 eV on average (6% of the mean size, and at most 0.20 eV), and the change in the work of separation by 0.05 eV on average (5% of the mean size, and at most 0.39 eV). Harder searches on other potentials found a form over 0.05 eV lower, in the bulk or at the boundary, in none of 40 random cases, and on the faces in 1 of 40.", "lab_check": "This sort missed its lab check, of segregation energies in metals. Differences between guests' enthalpies in one metal were off by 0.43 eV, or 139% of their measured size. The median of three of our higher-energy boundaries stood for a polycrystal. Ours is the lowest site's energy at 0 K, while a measurement is made hot, and averages over many sites.", "clean_boundary": {"method": "r²SCAN", "crystal": "fcc", "sigma": 13, "disorientation_deg": 22.62, "energy_J_m2": 0.942, "excess_volume_A": 0.22, "work_of_separation_J_m2": 2.78, "roomiest_hole_radius_A": 2.04, "roomiest_hole_radius_in_the_bulk_A": 1.79, "repeat_in_coincidence_cells": 1, "found_by": "A search of 1,031 trials on interatomic potentials, ranked by the learned PET-MAD, varied the grains' slide, the boundary's number of atoms and its repeat, at the crystal's composition. r²SCAN relaxed the lowest candidates, and this is the lowest of those that ended soundly, or the simplest that ties with it. Another form lies within 3% of its energy."}, "in_the_perfect_crystal": [{"form": "in place of Cu", "r²SCAN": {"site_without_the_guest": {"neighbours": "12 Cu at a mean 2.53 Å", "Voronoi_volume_A3": 11.4}, "guest_to_neighbours_A": {"Cu": [2.54, 2.54, 2.54, 2.54, 2.54, 2.54, 2.54, 2.54, 2.54, 2.54, 2.54, 2.54]}, "guest_Voronoi_volume_A3": 11.6, "largest_move_of_the_host_A": 0.02, "guest_Bader_charge_e": 0.24}}], "at_the_boundary": [{"form": "in place of Cu, on the plane (the roomiest site)", "such_places_per_nm2": 3.07, "r²SCAN": {"site_without_the_guest": {"neighbours": "14 Cu at a mean 2.79 Å", "Voronoi_volume_A3": 14.6}, "guest_to_neighbours_A": {"Cu": [2.58, 2.58, 2.66, 2.66, 2.66, 2.67, 2.85, 2.85, 2.93, 2.93, 2.94, 2.94, 3.01, 3.02]}, "guest_Voronoi_volume_A3": 14.8, "largest_move_of_the_host_A": 0.03, "guest_Bader_charge_e": 0.33, "segregation_energy_eV": -0.21}}, {"form": "in place of Cu, on the plane", "such_places_per_nm2": 3.07, "r²SCAN": {"site_without_the_guest": {"neighbours": "12 Cu at a mean 2.61 Å", "Voronoi_volume_A3": 12.6}, "guest_to_neighbours_A": {"Cu": [2.59, 2.59, 2.6, 2.6, 2.61, 2.62, 2.64, 2.64, 2.65, 2.65, 2.71, 2.72]}, "guest_Voronoi_volume_A3": 13.0, "largest_move_of_the_host_A": 0.06, "guest_Bader_charge_e": 0.24, "segregation_energy_eV": -0.13}}, {"form": "in place of Cu, 1.2 Å from the plane", "such_places_per_nm2": 6.14, "r²SCAN": {"site_without_the_guest": {"neighbours": "10 Cu at a mean 2.48 Å", "Voronoi_volume_A3": 11.9}, "guest_to_neighbours_A": {"Cu": [2.32, 2.37, 2.44, 2.45, 2.45, 2.55, 2.61, 2.62, 2.69, 2.69]}, "guest_Voronoi_volume_A3": 12.4, "largest_move_of_the_host_A": 0.13, "guest_Bader_charge_e": 0.19, "segregation_energy_eV": -0.08}}, {"form": "in place of Cu, 2.2 Å from the plane", "such_places_per_nm2": 6.14, "r²SCAN": {"site_without_the_guest": {"neighbours": "12 Cu at a mean 2.59 Å", "Voronoi_volume_A3": 12.0}, "guest_to_neighbours_A": {"Cu": [2.37, 2.43, 2.43, 2.54, 2.56, 2.56, 2.6, 2.63, 2.64, 2.67]}, "guest_Voronoi_volume_A3": 12.4, "largest_move_of_the_host_A": 0.1, "guest_Bader_charge_e": 0.23, "segregation_energy_eV": -0.06}}, {"form": "in place of Cu, 1.9 Å from the plane", "such_places_per_nm2": 6.14, "r²SCAN": {"site_without_the_guest": {"neighbours": "12 Cu at a mean 2.57 Å", "Voronoi_volume_A3": 11.9}, "guest_to_neighbours_A": {"Cu": [2.43, 2.43, 2.48, 2.52, 2.52, 2.58, 2.62, 2.63, 2.68, 2.68, 2.7, 2.9]}, "guest_Voronoi_volume_A3": 12.2, "largest_move_of_the_host_A": 0.13, "guest_Bader_charge_e": 0.23, "segregation_energy_eV": -0.06}}, {"form": "in place of Cu, 2.8 Å from the plane", "such_places_per_nm2": 6.14, "r²SCAN": {"site_without_the_guest": {"neighbours": "12 Cu at a mean 2.55 Å", "Voronoi_volume_A3": 11.6}, "guest_to_neighbours_A": {"Cu": [2.44, 2.44, 2.47, 2.5, 2.51, 2.52, 2.55, 2.55, 2.61, 2.64, 2.64, 3.02]}, "guest_Voronoi_volume_A3": 11.9, "largest_move_of_the_host_A": 0.07, "guest_Bader_charge_e": 0.24, "segregation_energy_eV": -0.02}}, {"form": "in place of Cu, on the plane (the tightest site)", "such_places_per_nm2": 3.07, "r²SCAN": {"site_without_the_guest": {"neighbours": "10 Cu at a mean 2.41 Å", "Voronoi_volume_A3": 10.6}, "guest_to_neighbours_A": {"Cu": [2.38, 2.38, 2.38, 2.38, 2.4, 2.4, 2.43, 2.43, 2.52, 2.52]}, "guest_Voronoi_volume_A3": 10.8, "largest_move_of_the_host_A": 0.03, "guest_Bader_charge_e": 0.16, "segregation_energy_eV": 0.06}}], "lowest_form": {"segregation_energy_eV": {"r²SCAN": -0.21, "PBEsol": -0.23, "RPBE": -0.2}, "agreement": "The methods agree on the sign. In r²SCAN, PBEsol and RPBE the boundary binds the guest. They span 0.03 eV, or 13% of the largest."}, "cohesion": {"method": "The cell is parted at the weakest cut that was found for the clean boundary (others may be as weak) by 13 Å of vacuum, with a dipole correction, and relaxed. The change in the work of separation is the guest's energy on the faces less that in its lowest form at the boundary (Rice and Wang's measure), so a positive one strengthens it and a negative one embrittles it. This is ideal brittle parting, with no plasticity, and it matters only as far as the guest gathers there. r²SCAN relaxed 5 of the potential's forms on the faces.", "lab_check": "This sort passed its lab check, of the sign of a guest's effect on cohesion in metals. Most of those measurements are loose, and the size of the change is unchecked.", "with_the_guest_in_its_lowest_form_on_or_just_under_either_face": {"form": "in place of Cu, in the outermost plane of a face", "r²SCAN": {"site_without_the_guest": {"neighbours": "6 Cu at a mean 2.46 Å"}, "guest_to_neighbours_A": {"Cu": [2.47, 2.47, 2.49, 2.52, 2.52, 2.55]}, "largest_move_of_the_host_A": 0.03, "guest_Bader_charge_e": 0.19, "change_in_work_function_eV": -0.03, "segregation_energy_eV": -0.34}, "change_in_work_of_separation_eV_per_guest": {"r²SCAN": -0.12, "PBEsol": -0.13, "RPBE": -0.08}, "at_this_coverage": {"r²SCAN": {"J_m2": -0.02, "percent_of_the_clean_work": -0.7}}, "agreement": "The methods agree on the sign. In r²SCAN, PBEsol and RPBE it lowers the work of separation of the boundary. They span 0.05 eV, or 38% of the largest."}, "with_the_guest_left_where_that_cut_finds_it": {"form": "in place of Cu, 0.8 Å beneath the outermost plane of a face, though open to the vacuum", "r²SCAN": {"site_without_the_guest": {"neighbours": "8 Cu at a mean 2.50 Å"}, "guest_to_neighbours_A": {"Cu": [2.53, 2.53, 2.53, 2.53, 2.56, 2.57, 2.57, 2.57]}, "largest_move_of_the_host_A": 0.04, "guest_Bader_charge_e": 0.2, "change_in_work_function_eV": -0.02, "segregation_energy_eV": -0.27}, "change_in_work_of_separation_eV_per_guest": {"r²SCAN": -0.05, "PBEsol": -0.05, "RPBE": -0.02}, "at_this_coverage": {"r²SCAN": {"J_m2": -0.01, "percent_of_the_clean_work": -0.3}}, "agreement": "In r²SCAN, PBEsol and RPBE the value is within 0.05 eV of zero."}}, "structure": {"about": "The lowest form at the boundary, relaxed in r²SCAN, in Å, from the guest outwards. The boundary is normal to z.", "cell": [[10.727, 0.0, 0.0], [0.0, 9.116, 0.0], [0.0, 0.0, 24.288]], "atoms": "Zn 0.00 0.00 0.00; Cu -1.80 -1.85 0.01; Cu 1.80 -1.85 0.01; Cu 1.80 1.58 -1.15; Cu -1.80 1.58 -1.15; Cu -1.80 1.58 1.17; Cu 1.81 1.58 1.17; Cu 0.00 -2.11 -1.91; Cu 0.00 -2.11 1.92; Cu 1.80 -0.52 -2.25; Cu -1.80 -0.52 -2.25; Cu -1.79 -0.52 2.27; Cu 1.80 -0.52 2.27; Cu 0.00 1.22 -2.75; Cu 0.00 1.22 2.76; Cu -3.59 0.00 0.00; Cu 3.59 0.00 -0.01; Cu 0.00 -3.67 0.01; Cu 0.00 3.38 -1.51; Cu 0.00 3.38 1.53; Cu -1.79 3.69 0.01; Cu 1.79 3.69 0.01; Cu 0.00 -0.82 -4.11; Cu 0.00 -0.83 4.12; Cu 3.58 -2.11 -1.90; Cu -3.58 -2.11 -1.90; Cu -3.58 -2.11 1.91; Cu 3.58 -2.11 1.91; Cu 1.79 -3.83 -1.76; Cu -1.79 -3.83 -1.76; Cu -1.79 -3.83 1.78; Cu 1.79 -3.83 1.78; Cu 3.58 1.21 -2.75; Cu -3.58 1.21 -2.75; Cu -3.58 1.21 2.76; Cu 3.58 1.21 2.77; Cu 1.79 3.08 -3.15; Cu -1.79 3.08 -3.15; Cu -1.79 3.08 3.17; Cu 1.79 3.08 3.17; Cu 1.79 0.91 -4.45; Cu -1.79 0.91 -4.45; Cu 1.79 -2.50 -3.80; Cu -1.79 -2.50 -3.81; Cu 1.79 0.91 4.46; Cu -1.79 0.91 4.46; Cu 1.79 -2.50 3.82; Cu -1.79 -2.50 3.82; Cu -3.58 -3.67 0.01; Cu 3.58 -3.67 0.01; Cu -3.58 3.38 -1.51; Cu 3.58 3.38 -1.51; Cu -3.58 3.38 1.53; Cu 3.58 3.38 1.53; Cu 0.00 -4.23 -3.48; Cu 0.00 -4.23 3.50; Cu 3.58 -0.83 -4.11; Cu -3.58 -0.83 -4.11; Cu 3.58 -0.83 4.13; Cu -3.58 -0.83 4.12; Cu 0.00 2.71 -4.83; Cu 0.00 2.71 4.84; Cu -5.36 -1.84 0.01; Cu 5.36 1.58 -1.15; Cu -5.36 1.57 1.16; Cu 5.36 -0.52 -2.24; Cu -5.36 -0.52 2.25; Cu 0.00 0.60 -6.22; Cu 0.00 0.60 6.23; Cu 0.00 -2.87 -5.59; Cu 1.78 -1.13 -5.92; Cu -1.79 -1.13 -5.92; Cu 0.00 -2.87 5.60; Cu 1.78 -1.13 5.93; Cu -1.79 -1.13 5.93; Cu -5.36 3.68 0.01; Cu 3.57 -4.23 -3.48; Cu -3.58 -4.23 -3.48; Cu 3.58 -4.22 3.50; Cu -3.58 -4.22 3.50; Cu 3.57 2.71 -4.83; Cu -3.58 2.71 -4.83; Cu 3.57 2.71 4.84; Cu -3.58 2.71 4.84; Cu -5.36 -3.84 -1.76; Cu -5.36 -3.84 1.78; Cu 5.36 3.08 -3.15; Cu -5.36 3.08 3.17; Cu 5.36 0.91 -4.45; Cu 5.36 -2.50 -3.80; Cu 5.36 0.91 4.47; Cu 5.36 -2.50 3.82; Cu 1.78 4.49 -5.21; Cu -1.79 4.49 -5.21; Cu 1.78 4.49 5.22; Cu -1.79 4.49 5.22; Cu 1.78 2.34 -6.55; Cu -1.79 2.34 -6.55; Cu 1.78 2.34 6.56; Cu -1.79 2.34 6.56; Cu 3.57 0.60 -6.22; Cu -3.58 0.60 -6.22; Cu 3.57 0.60 6.23; Cu -3.58 0.60 6.23; Cu 3.57 -2.87 -5.59; Cu -3.58 -2.87 -5.59; Cu 3.57 -2.87 5.60; Cu -3.58 -2.87 5.60; Cu -0.01 -1.44 -7.69; Cu -0.01 -1.44 7.70; Cu -0.01 4.09 -6.93; Cu 0.00 4.09 6.94; Cu 5.36 -1.13 -5.92; Cu 5.36 -1.13 5.94; Cu 1.78 -3.23 -7.31; Cu -1.79 -3.23 -7.31; Cu 1.78 -3.23 7.33; Cu -1.79 -3.23 7.33; Cu 1.78 0.30 -8.03; Cu -1.79 0.30 -8.03; Cu 1.78 0.30 8.04; Cu -1.79 0.30 8.04; Cu -0.01 1.97 -8.33; Cu -0.01 1.96 8.34; Cu 3.57 -1.44 -7.69; Cu -3.58 -1.44 -7.69; Cu 3.57 -1.44 7.70; Cu -3.58 -1.44 7.70; Cu 5.36 4.49 -5.21; Cu 5.36 4.49 5.23; Cu 5.36 2.34 -6.55; Cu 5.36 2.34 6.56; Cu 3.57 4.09 -6.93; Cu -3.58 4.09 -6.93; Cu 3.57 4.09 6.94; Cu -3.58 4.09 6.94; Cu 3.57 1.97 -8.33; Cu -3.58 1.97 -8.33; Cu 3.57 1.96 8.34; Cu -3.58 1.96 8.34; Cu 1.78 3.69 -8.65; Cu -1.80 3.69 -8.65; Cu 1.78 3.69 8.67; Cu -1.79 3.69 8.67; Cu 5.36 -3.23 -7.31; Cu 5.36 -3.23 7.33; Cu 5.36 0.30 -8.03; Cu 5.36 0.30 8.04; Cu -0.01 -3.61 -8.99; Cu -0.01 -3.61 9.00; Cu 1.78 -1.74 -9.39; Cu -1.80 -1.74 -9.39; Cu 1.78 -1.74 9.40; Cu -1.80 -1.74 9.41; Cu -0.01 -0.01 -9.89; Cu -0.01 -0.01 9.91; Cu 3.57 -3.61 -8.98; Cu -3.58 -3.61 -8.99; Cu 3.57 -3.61 9.00; Cu -3.58 -3.61 9.00; Cu 1.78 1.58 -10.24; Cu -1.80 1.58 -10.24; Cu 3.57 -0.01 -9.89; Cu 1.78 1.58 10.25; Cu -3.58 -0.01 -9.89; Cu -1.80 1.58 10.25; Cu 3.57 -0.01 9.91; Cu -3.59 -0.01 9.91; Cu 5.36 3.69 -8.65; Cu 5.36 3.69 8.67; Cu -0.01 3.30 -10.37; Cu -0.01 3.30 10.38; Cu 5.36 -1.74 -9.39; Cu 5.35 -1.74 9.41; Cu -0.01 -2.10 -10.98; Cu -0.01 -2.10 10.99; Cu 3.57 3.30 -10.37; Cu 1.78 -3.90 -10.62; Cu -1.80 -3.90 -10.62; Cu -3.58 3.30 -10.37; Cu 3.57 3.30 10.38; Cu 1.78 -3.90 10.63; Cu -1.80 -3.90 10.63; Cu -3.58 3.30 10.38; Cu 5.35 1.58 -10.24; Cu 5.35 1.58 10.25; Cu 3.57 -2.10 -10.98; Cu -3.58 -2.10 -10.98; Cu 3.57 -2.10 10.99; Cu -3.58 -2.10 10.99; Cu -0.01 1.31 -12.14; Cu 1.78 -0.53 -12.14; Cu -1.80 -0.53 -12.14; Cu 5.35 -3.90 -10.62; Cu 5.35 -3.90 10.63; Cu 1.78 3.14 -12.14; Cu -1.80 3.14 -12.14; Cu 3.57 1.31 -12.14; Cu -3.58 1.31 -12.14; Cu -0.01 -4.21 -12.14; Cu 5.35 -0.53 -12.14; Cu 3.57 -4.21 -12.14; Cu -3.58 -4.21 -12.14; Cu 5.35 3.14 -12.14"}, "run_times": ["relaxations with the learned potential PET-MAD, which propose the guest's sites, 3 runs (108 to 204 atoms): 167 to 274 s each on 16 vCPUs (AMD EPYC).", "r²SCAN relaxation, 4 runs (108 to 109 atoms): 78 to 178 s each on 8 vCPUs (AMD EPYC).", "r²SCAN single point, with a search for lower electronic states, in the DFT code (108 atoms): 354 s on 16 vCPUs (AMD EPYC).", "r²SCAN single point, with a search for lower electronic states, in the DFT code, 3 runs (108 to 204 atoms): 32 to 78 s each on one H200.", "PBEsol stresses of the perfect crystal, for its lattice, in the DFT code (1 atoms): 4 s on 16 vCPUs (AMD EPYC).", "PBEsol single point, with a search for lower electronic states, in the DFT code, 2 runs (108 atoms): 319 to 584 s each on 8 vCPUs (AMD EPYC).", "RPBE stresses of the perfect crystal, for its lattice, in the DFT code (1 atoms): 5 s on 16 vCPUs (AMD EPYC).", "RPBE single point, with a search for lower electronic states, in the DFT code, 2 runs (108 atoms): 466 to 612 s each on 8 vCPUs (AMD EPYC).", "r²SCAN relaxation, 11 runs (204 to 205 atoms): 184 to 693 s each on 16 vCPUs (AMD EPYC, Intel Xeon).", "r²SCAN single point, with a search for lower electronic states, in the DFT code, 10 runs (204 to 205 atoms): 51 to 73 s each on one H100.", "PBEsol single point, with a search for lower electronic states, in the DFT code, 3 runs (204 atoms): 30 to 43 s each on one H100.", "PBEsol single point, with a search for lower electronic states, in the DFT code (204 atoms): 1,333 s on 16 vCPUs (Intel Xeon).", "RPBE single point, with a search for lower electronic states, in the DFT code, 3 runs (204 atoms): 32 to 42 s each on one H100.", "RPBE single point, with a search for lower electronic states, in the DFT code (204 atoms): 913 s on 16 vCPUs (AMD EPYC).", "r²SCAN relaxation, 6 runs (204 to 205 atoms): 14 to 15 s each on one H100.", "PBEsol single point, with a search for lower electronic states, in the DFT code (204 atoms): 42 s on one H200.", "RPBE single point, with a search for lower electronic states, in the DFT code (204 atoms): 38 s on one H200."]}